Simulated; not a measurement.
{"formula": "Ag(NO3)2", "space_group": "P2_1/c", "property": "orbital make-up of the electronic states", "method": {"name": "r²SCAN+rVV10, with Löwdin's projections of the states", "program": "our DFT code", "known_error": "In our tests on 61 crystals, our DFT code and VASP agreed within 0.05 eV on a centre and 1 point on a share nine times in ten, but another choice of orbitals often changes a share by 10 to 60% of itself, and typically moves a centre by 0.1 eV, or by 0.3 for an early metal's d and 0.7 for a metal's p."}, "notes": ["Our DFT code projects the states on free atoms' orbitals, made orthogonal by Löwdin's method, and our own script averages over energy, so counts and shares are approximate.", "A shell's centre is the mean energy of the middle 80% of its filled states, over all its element's atoms, and its marks are the means around their 10% and 90% points. Its count includes its share of the bonds, so a formally empty shell has one too.", "What a shell has below the lowest energy that is counted, as in the 2s bands of N, O and F, is left out, so its count can be short.", "Energies are from the valence-band top, and states are counted down to −12 eV. A shell may have gaps between its marks, so its centre is a mean and needn't be a level. Weight in a distant band can pull a mark far out, and the centre too.", "The shares of the highest filled and the lowest empty state are means over any states that are degenerate with them. Those within 0.3 eV can differ, since a flatter band nearby can outweigh that state.", "The rest of the states lies in shells that aren't named, such as most elements' outer s, or in no orbital, as between the atoms. Most metals' empty p shells aren't projected on, so their neighbours' counts and shares take in part of that weight.", "The remaining notes are on the crystal's structure and ground state.", "Without a U, the gap in r²SCAN+rVV10 of a compound with moments on an open d shell can be several times too narrow.", "r²SCAN+rVV10 can choose the wrong magnetic order, or give one to a crystal that really has none."], "caution": "The crystal's structure or ground state is in some doubt; see the notes after the results.", "structure": {"cell": {"a": 4.392, "b": 6.336, "c": 8.26, "beta": 108.83}, "sites": [["Ag", "2a", 0, 0, 0], ["N", "4e", 0.3088, 0.1845, 0.3295], ["O", "4e", 0.0336, 0.2069, 0.2173], ["O", "4e", 0.3751, 0.198, 0.9608], ["O", "4e", 0.5053, 0.058, 0.3141]], "relaxed_in": "r²SCAN+rVV10", "starting_structure": "a guess, made by putting other elements into another crystal's structure, and relaxing or resizing it with learned potentials"}, "values": {"filled_shells": {"Ag 4d": {"electrons_per_atom": 9.5, "centre_eV": -3.1, "lower_mark_eV": -4.8, "upper_mark_eV": -1.5}, "N 2p": {"electrons_per_atom": 1.8, "centre_eV": -8.53, "lower_mark_eV": -9.0, "upper_mark_eV": -7.7}, "O 2p": {"electrons_per_atom": 4.4, "centre_eV": -4.1, "lower_mark_eV": -9.2, "upper_mark_eV": -1.3}}, "shares_within_0.3_eV_of_the_valence_band_top_percent": {"O 2p": 69, "Ag 4d": 29, "the rest": 2}, "shares_within_0.3_eV_of_the_conduction_band_bottom_percent": {"O 2p": 51, "Ag 4d": 46, "the rest": 3}, "shares_of_the_highest_filled_state_percent": {"O 2p": 72, "Ag 4d": 27, "the rest": 1}, "shares_of_the_lowest_empty_state_percent": {"Ag 4d": 53, "O 2p": 44, "N 2p": 1, "the rest": 3}, "other_spins_edge_below_the_valence_band_top_eV": 0.52, "other_spins_edge_above_the_conduction_band_bottom_eV": 2.69, "top_and_bottom_have_opposite_spins": true}, "ground_state": {"method": "r²SCAN+rVV10", "program": "our DFT code", "energy_above_hull_meV_per_atom": 0, "magnetic_order": "ferromagnetic", "kind_of_order_is_decided_in_this_method": false}, "notes_on_the_results": {"notes": ["The remaining notes are on the crystal's structure and ground state.", "The magnetic order is undecided, since the lowest states are too close to rank with confidence.", "The gap depends on the order: in r²SCAN+rVV10 and on the same k-points, another state, with opposed spins and no net moment, has a gap that is 0.26 eV wider."]}, "run_times": {"this_property": ["Our DFT code, r²SCAN+rVV10 single point with density of states (18 atoms, 140 k-points, 819-point k-mesh for the density of states, spin-polarised): 51 s on 16 vCPUs (AMD EPYC)."]}}